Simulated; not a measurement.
{"formula": "CmBO3", "space_group": "Pnma", "property": "Bader charges", "method": {"name": "r²SCAN, with Bader's analysis of the density", "program": "our DFT code", "known_error": "In our tests on over 100 crystals, our DFT code's and VASP's mean charges of an element differed by 0.01 e in the median, and by about 0.3 e at most, in perchlorates, where our DFT code's match a calculation with all the electrons."}, "notes": ["A Bader charge is not an oxidation state: in a salt it's usually smaller, and in an alloy it also counts how the atoms share the space.", "Our own script averages the atoms' charges, and gives any maximum of the density on a bond between two like atoms of a non-metal or metalloid to those atoms.", "The values leave out spin–orbit coupling.", "The remaining notes are on the crystal's structure and ground state.", "Nearly all the compounds of Cm from which the hull is built are copies of like elements' compounds, so a missing competing phase is likelier than usual.", "The gap in r²SCAN is typically 20 to 30% too narrow, by our tests.", "With spin–orbit coupling a gap in r²SCAN is usually too narrow, so it needn't be nearer the real one than the gap without.", "r²SCAN can choose the wrong magnetic order, or give one to a crystal that really has none."], "caution": "The crystal's structure or ground state is in some doubt; see the notes after the results.", "values": {"mean_charges_e": {"Cm": 2.23, "B": 2.4, "O": -1.54}, "mean_basin_volumes_Å3": {"Cm": 16.6, "B": 1.4, "O": 13.3}}, "structure": {"cell": {"a": 5.714, "b": 5.046, "c": 8.06}, "sites": [["Cm", "4c", 0.2422, 0.25, 0.0856], ["B", "4c", 0.0816, 0.25, 0.7373], ["O", "4c", 0.0971, 0.25, 0.5684], ["O", "8d", 0.0865, 0.0157, 0.8237]], "relaxed_in": "r²SCAN", "starting_structure": "a guess, made by putting other elements into another crystal's structure, with its cell estimated from like compounds, by learned potentials and a fit to DFT's volumes"}, "ground_state": {"method": "r²SCAN", "program": "our DFT code", "energy_above_hull_meV_per_atom": 7, "magnetic_order": "antiferromagnetic"}, "notes_on_the_results": {"notes": ["The remaining notes are on the crystal's structure and ground state.", "The crystal lies 7 meV per atom above another structure of this formula, one built by analogy with a form of GdBO₃, in space group C2/c.", "In rougher runs, whose k-points may differ, another magnetic order lies only 1.0 meV per Cm above the one that is given, and has a gap in r²SCAN that is about 0.4 eV wider."]}, "run_times": {"this_property": ["Our DFT code, r²SCAN single point with Bader charges (20 atoms, 180 k-points, spin-polarised): 33 s on 16 vCPUs (AMD EPYC)."]}}